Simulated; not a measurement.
{"material": "amorphous Ga₁₃Ge₁₁Te₇₆", "family": "chalcogenide glasses", "design": {"Ge": 11, "As": 0, "Sb": 0, "Si": 0, "Ga": 13, "chalcogens": {"Te": 100}}, "nominal_atomic_percent": {"Ga": 13, "Ge": 11, "Te": 76.0}, "method": "One small cell of this glass, which a learned potential quenched from the melt. r²SCAN-D3 in the DFT code relaxed the atoms without spin, in a cell whose volume the potential had set, and HSE06 was run on the result. A gap lies between a cell's highest filled and lowest empty levels at Γ. The gap without tail states leaves about four orbitals per hundred atoms out of each band. The formation energy is from the elements' crystals, with no correction. The quench is many orders of magnitude faster than any real melt's, and the glass has no hydrogen or pores, so a deposited film may be denser or lighter. This composition may crystallise or unmix when it is really melted. In tests r²SCAN-D3 lowered the potential's resting cells by 20 to 75 meV/atom, so the potential's structures are approximate.", "check_against_measurements": "None of these values has been checked against measurements.", "atoms_in_the_cell": {"Ga": 10, "Ge": 9, "Te": 60}, "shows_crystalline_order": false, "formation_energy_ev_per_atom": -0.034, "r2scan_gap_ev": 0.124, "r2scan_gap_without_tail_states_ev": 0.948, "hse06_gap_ev": 0.19, "hse06_gap_without_tail_states_ev": 1.245, "relaxation": {"converged": true, "steps": 22, "energy_change_ev": -3.481, "largest_force_left_ev_per_angstrom": 0.037}, "structure_from_the_learned_potential": {"cubic_cell_side_angstrom": 14.051, "positions_angstrom": {"Ga": [[11.182, 0.183, 11.38], [1.408, 2.653, 0.197], [10.756, 3.276, 5.274], [3.184, 5.404, 2.672], [9.255, 2.111, 8.704], [7.712, 10.699, 4.328], [13.887, 8.673, 8.324], [6.926, 5.969, 2.009], [2.068, 11.696, 7.715], [0.39, 13.075, 1.013]], "Ge": [[12.771, 0.325, 8.276], [3.034, 1.535, 7.037], [5.247, 9.576, 7.137], [7.773, 6.428, 12.44], [7.92, 12.434, 1.23], [10.529, 13.71, 3.488], [4.104, 8.408, 0.418], [1.094, 1.907, 10.455], [5.725, 0.036, 4.414]], "Te": [[12.397, 7.06, 4.537], [3.735, 4.434, 9.714], [3.55, 13.618, 8.69], [9.438, 9.974, 2.459], [12.13, 1.067, 5.185], [0.602, 12.31, 3.493], [0.657, 8.313, 5.733], [0.137, 3.618, 12.165], [13.776, 6.254, 0.278], [3.301, 10.785, 13.635], [8.415, 2.776, 6.318], [6.984, 0.842, 0.452], [7.767, 5.409, 9.925], [11.938, 5.114, 6.743], [10.707, 12.575, 13.378], [3.665, 2.049, 11.156], [2.443, 6.229, 6.344], [4.758, 3.506, 7.302], [5.428, 5.094, 3.928], [7.073, 8.553, 5.621], [1.553, 10.088, 9.676], [6.741, 13.694, 11.821], [7.263, 4.36, 14.048], [9.977, 13.632, 9.093], [10.7, 2.666, 12.089], [3.554, 4.173, 0.378], [0.684, 2.513, 7.849], [7.357, 2.717, 10.448], [0.367, 7.773, 12.033], [5.306, 8.812, 10.831], [6.28, 10.99, 9.08], [10.414, 6.256, 12.916], [4.165, 7.588, 8.49], [10.485, 3.983, 2.727], [6.591, 13.447, 6.856], [6.624, 8.457, 1.166], [10.759, 8.982, 13.118], [9.015, 9.786, 11.098], [9.025, 12.485, 5.76], [13.66, 6.451, 9.706], [12.838, 8.34, 1.881], [0.55, 10.687, 13.877], [3.401, 10.703, 5.698], [11.637, 9.964, 8.04], [11.915, 11.342, 3.436], [3.207, 0.791, 4.521], [7.382, 1.705, 3.234], [2.684, 7.96, 2.513], [13.911, 2.672, 2.301], [9.229, 6.317, 3.327], [4.012, 6.657, 12.526], [13.709, 12.29, 6.832], [5.718, 11.828, 2.973], [6.694, 11.23, 13.155], [11.371, 3.517, 9.448], [13.788, 13.693, 10.847], [9.837, 8.068, 9.063], [1.258, 4.386, 4.128], [12.157, 0.435, 0.839], [2.419, 0.276, 14.029]]}}, "structure_relaxed_by_dft": {"cubic_cell_side_angstrom": 14.051, "positions_angstrom": {"Ga": [[11.43, 0.071, 11.323], [1.324, 2.899, 0.033], [10.591, 3.244, 5.387], [3.024, 5.436, 2.639], [9.502, 2.148, 8.704], [7.674, 10.576, 4.501], [13.969, 8.704, 8.115], [6.828, 6.003, 2.215], [2.384, 11.777, 7.204], [0.544, 13.51, 1.066]], "Ge": [[12.793, 0.167, 7.698], [3.016, 1.692, 6.944], [5.313, 9.479, 7.089], [7.505, 6.377, 12.69], [7.478, 12.232, 1.38], [9.915, 13.718, 3.803], [3.972, 8.479, 0.502], [1.103, 1.542, 10.39], [5.722, 14.015, 4.596]], "Te": [[12.018, 7.285, 4.556], [3.38, 4.334, 9.849], [3.763, 13.661, 8.388], [9.183, 10.364, 2.34], [11.95, 1.006, 5.084], [0.792, 11.775, 3.145], [0.563, 8.184, 5.567], [14.04, 3.405, 11.86], [13.347, 6.246, 13.741], [3.551, 10.96, 13.726], [8.293, 2.96, 6.592], [7.45, 0.732, 0.742], [7.68, 5.202, 10.271], [12.118, 4.925, 6.636], [10.886, 12.591, 13.351], [3.663, 1.94, 11.11], [2.274, 6.134, 6.329], [4.599, 3.74, 7.45], [5.205, 4.994, 3.963], [7.129, 8.318, 5.674], [2.02, 10.005, 9.237], [6.569, 13.518, 11.929], [7.296, 4.333, 0.27], [10.099, 13.689, 9.105], [11.008, 2.654, 12.053], [3.531, 4.435, 0.175], [0.624, 2.435, 7.851], [8.128, 2.578, 10.982], [0.035, 8.055, 11.87], [6.077, 8.445, 10.532], [6.281, 10.931, 9.076], [10.329, 6.416, 13.545], [3.877, 7.855, 8.73], [10.089, 3.853, 2.862], [6.499, 13.35, 7.086], [6.406, 8.493, 1.382], [10.722, 9.143, 13.257], [9.192, 9.722, 11.033], [8.982, 12.314, 5.964], [13.992, 6.527, 9.551], [12.47, 8.717, 2.227], [0.73, 10.935, 0.309], [3.53, 10.298, 5.431], [11.845, 10.143, 7.978], [11.888, 11.335, 2.97], [3.346, 1.124, 4.42], [7.751, 1.51, 3.559], [2.222, 7.887, 2.259], [13.556, 3.327, 1.838], [8.998, 6.191, 3.769], [3.938, 6.681, 12.588], [0.053, 12.261, 6.248], [5.571, 11.71, 3.202], [6.699, 11.097, 13.187], [11.572, 3.715, 9.176], [13.949, 13.337, 10.727], [10.197, 8.198, 8.999], [1.13, 4.166, 3.978], [12.232, 0.523, 0.827], [2.699, 0.715, 0.479]]}}, "run_times": ["a learned potential's quench at 0.5 K/ps in LAMMPS, 4 melts to a run, 4 runs (400 atoms): 6,871 to 7,985 s each on 4 vCPUs (AMD EPYC).", "a learned potential's quench of 6 small cells in LAMMPS (79 atoms): 174 s on 4 vCPUs (AMD EPYC).", "r²SCAN-D3 relaxation, 6 runs (76 to 79 atoms): 223 to 558 s each on 16 vCPUs (AMD EPYC).", "r²SCAN-D3 single point, 6 runs (76 to 79 atoms): 10 to 18 s each on 16 vCPUs (AMD EPYC, Intel Xeon).", "HSE06 single point, 6 runs (76 to 79 atoms): 32 to 75 s each on 16 vCPUs (AMD EPYC, Intel Xeon)."]}